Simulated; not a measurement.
{"formula": "Ba4Cu3ScO9", "space_group": "Pm-3n", "property": "orbital make-up of the electronic states", "method": {"name": "r²SCAN, with Löwdin's projections of the states", "program": "our DFT code", "known_error": "In our tests on 61 crystals, our DFT code and VASP agreed within 0.05 eV on a centre and 1 point on a share nine times in ten, but another choice of orbitals often changes a share by 10 to 60% of itself, and typically moves a centre by 0.1 eV, or by 0.3 for an early metal's d and 0.7 for a metal's p."}, "notes": ["Our DFT code projects the states on free atoms' orbitals, made orthogonal by Löwdin's method, and our own script averages over energy, so counts and shares are approximate.", "A shell's centre is the mean energy of the middle 80% of its filled states, over all its element's atoms, and its marks are the means around their 10% and 90% points. Its count includes its share of the bonds, so a formally empty shell has one too.", "What a shell has below the lowest energy that is counted, as in the 2s bands of N, O and F, is left out, so its count can be short.", "Energies are from the Fermi level, and states are counted down to −12 eV, or −17 for Ba 5p. A shell may have gaps between its marks, so its centre is a mean and needn't be a level. Weight in a distant band can pull a mark far out, and the centre too.", "Densities of states are of both spins, and are converged to about 5%, except beside narrow peaks and in dips. Those at the Fermi level are averaged over about 0.1 eV, so beside a steep edge they take in its tail.", "The rest of the states lies in shells that aren't named, such as most elements' outer s, or in no orbital, as between the atoms. Most metals' empty p shells aren't projected on, so their neighbours' counts and shares take in part of that weight.", "The empty d shell of Ba is projected on for the shares, and not for the counts.", "The d shells of Ba and Sc are wide enough to take in part of the neighbours' states, so their weight in the filled states and at the Fermi level can be too high.", "These states are calculated without spin–orbit coupling, which would split Ba 5p."], "caution": "The crystal's structure or ground state is in some doubt; see the notes after the results.", "structure": {"cell": {"a": 7.938}, "sites": [["Ba", "8e", 0.25, 0.25, 0.25], ["Cu", "6b", 0, 0.5, 0.5], ["Sc", "2a", 0, 0, 0], ["O", "6c", 0.25, 0, 0.5], ["O", "12f", 0.2665, 0, 0]], "relaxed_in": "r²SCAN", "starting_structure": "a guess, made by putting other elements into another crystal's structure, and relaxing or resizing it with learned potentials"}, "values": {"filled_shells": {"Ba 5p": {"electrons_per_atom": 5.9, "centre_eV": -11.23, "lower_mark_eV": -11.7, "upper_mark_eV": -10.0}, "Cu 3d": {"electrons_per_atom": 9.2, "centre_eV": -3.07, "lower_mark_eV": -4.8, "upper_mark_eV": -1.1}, "Sc 3d": {"electrons_per_atom": 1.3, "centre_eV": -3.24, "lower_mark_eV": -6.4, "upper_mark_eV": -1.5}, "O 2p": {"electrons_per_atom": 5.2, "centre_eV": -2.64, "lower_mark_eV": -5.1, "upper_mark_eV": -1.0}}, "states_at_the_fermi_level_per_eV_per_atom": 0.096, "mean_states_per_eV_per_atom_in_ranges_from_the_fermi_level": {"−1.5 to 0 eV": 0.76, "−0.3 to 0 eV": 0.095, "0 to 0.3 eV": 0.11, "0 to 1.5 eV": 0.15}, "shares_at_the_fermi_level_percent": {"O 2p": 46, "Cu 3d": 42, "Sc 3d": 2, "Ba 5d": 2, "the rest": 8}, "states_at_the_fermi_level_per_eV_per_atom_of_its_element": {"Ba 5d": 0.006, "Cu 3d": 0.23, "Sc 3d": 0.034, "O 2p": 0.084}}, "ground_state": {"method": "r²SCAN", "program": "our DFT code", "energy_above_hull_meV_per_atom": 0, "magnetic_order": "none"}, "notes_on_the_results": {"notes": ["Within 1.5 eV of the Fermi level the density of states, per eV and atom and averaged over about 0.1 eV, is highest (2.03) at −1.20 eV. It stays above half of that from −1.43 to −0.83 eV. Within 1.5 eV of the Fermi level it is lowest (0.055) at +0.55 eV.", "The remaining notes are on the crystal's structure and ground state.", "By the formula's charges, there are holes on its Cu or its anions, which r²SCAN may spread too far. So the real crystal may have moments or a gap, as most other salts with such holes do in our calculations."]}, "run_times": {"this_property": ["Our DFT code, r²SCAN single point with density of states, 2 runs (34 atoms, 5×5×5 k-mesh, 9×9×9 k-mesh for the density of states): 30 to 38 s each on 16 vCPUs (AMD EPYC).", "Of these, the runs added for the analysis of the shells (methods run: r²SCAN) used 10 vCPU-minutes.", "Of these, the runs added for the analysis of the Fermi level (methods run: r²SCAN) used 8.0 vCPU-minutes.", "A calculation may also rest on runs that weren't added for it."]}}